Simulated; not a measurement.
{"formula": "LaB2C", "space_group": "Pbam", "property": "plasma frequency and Fermi velocity", "method": {"name": "r²SCAN", "program": "The DFT code and BoltzTraP2 26.3.1", "known_error": "In our tests on 28 metals, its plasma frequencies missed the measured ones by 13% in the median and were mostly too high, most of all in the magnets Fe and FeSn, at 1.7 and 2.6 times the measured."}, "notes": ["BoltzTraP2 interpolated the bands from 1211 irreducible k-points. The sums over the Fermi surface are at 300 K, without spin–orbit coupling. The plasma frequency is Drude's, unscreened. All electrons are taken to have one mean free path λ, which isn't calculated. Correlations that make electrons heavier are left out."], "values": {"plasma_frequency_eV": 2.73, "rms_fermi_velocity_1e5_m_per_s": 4.18, "resistivity_times_mean_free_path_1e-16_ohm_m2": 29.6, "lowest_plasma_frequency_eV": 2.55, "highest_plasma_frequency_eV": 2.89, "resistivity_times_mean_free_path_along_best_axis_1e-16_ohm_m2": 27.9, "resistivity_times_mean_free_path_along_worst_axis_1e-16_ohm_m2": 30.8}, "structure": {"cell": {"a": 6.816, "b": 6.901, "c": 4.194}, "sites": [["La", "4g", 0.1773, 0.1979, 0], ["B", "4h", 0.0978, 0.9045, 0.5], ["B", "4h", 0.1497, 0.4707, 0.5], ["C", "4h", 0.045, 0.6777, 0.5]], "relaxed_in": "r²SCAN", "starting_structure": "a guess, made by putting other elements into another crystal's structure, and relaxing or resizing it with learned potentials"}, "ground_state": {"method": "r²SCAN", "program": "dft", "energy_above_hull_meV_per_atom": 77, "magnetic_order": "none"}, "notes_on_the_results": {"notes": ["The plasma frequency is 2.89 eV along b, 2.76 along c and 2.55 along a, with a root mean square of 2.73. On their own k-mesh, these sums have 0.20 states per eV and atom at the Fermi level.", "The resistivity times λ is 27.9 × 10⁻¹⁶ Ω m² along c, 30.4 along b and 30.8 along a, with a harmonic mean of 29.6.", "The remaining notes are on the crystal's structure and ground state.", "Another structure of this formula, one built by analogy with a form of CeB₂C, in space group R-3m, lies 55 meV per atom below the crystal."]}, "run_times": {"this_property": ["r²SCAN single point with band energies, 7 runs (16 atoms, 224 k-points): from 10 s (bands at 189 k-points) to 26 s (bands at 1,211 k-points) on 16 vCPUs (Intel Xeon), summing to 2.2 min.", "BoltzTraP2, band interpolation and Boltzmann transport, 4 runs (16 atoms): from 3 s (5 bands, 81 irreducible k-points) to 11 s (6 bands, 1,211 irreducible k-points) on 4 vCPUs (Intel Xeon), summing to 21 s.", "Together these used 37 vCPU-minutes."]}}